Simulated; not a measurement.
{"formula": "Ni4AlSi", "space_group": "Pmc2_1", "property": "Bader charges", "method": {"name": "r²SCAN, with Bader's analysis of the density", "program": "our DFT code", "known_error": "In our tests on over 100 crystals, our DFT code's and VASP's mean charges of an element differed by 0.01 e in the median, and by about 0.3 e at most, in perchlorates, where our DFT code's match a calculation with all the electrons."}, "notes": ["Sites are numbered by element in the order of the structure's list, and are given only where an element's atoms differ by 0.05 e or more.", "A Bader charge is not an oxidation state: in a salt it's usually smaller, and in an alloy it also counts how the atoms share the space.", "Our own script averages the atoms' charges, and gives any maximum of the density on a bond between two like atoms of a non-metal or metalloid to those atoms.", "Electrons between the atoms, as in an electride, count as an atom's unless the density has a maximum there."], "structure": {"cell": {"a": 3.72, "b": 7.182, "c": 4.893}, "sites": [["Ni", "2a", 0, 0.0333, 0], ["Ni", "2a", 0, 0.3057, 0.3776], ["Ni", "2b", 0.5, 0.172, 0.7027], ["Ni", "2b", 0.5, 0.4757, 0.1176], ["Al", "2a", 0, 0.3586, 0.8604], ["Si", "2b", 0.5, 0.1511, 0.228]], "relaxed_in": "r²SCAN", "starting_structure": "a guess, made by putting other elements into another crystal's structure, and relaxing or resizing it with learned potentials"}, "values": {"mean_charges_e": {"Ni": -0.63, "Al": 2.03, "Si": 0.5}, "charges_of_unlike_sites_e": {"Ni1": -0.35, "Ni2": -0.77, "Ni3": -0.62, "Ni4": -0.8}, "mean_basin_volumes_Å3": {"Ni": 12.5, "Al": 5.0, "Si": 10.6}}, "ground_state": {"method": "r²SCAN", "program": "our DFT code", "energy_above_hull_meV_per_atom": 0, "magnetic_order": "none"}, "run_times": {"this_property": ["Our DFT code, r²SCAN single point with Bader charges (12 atoms, 700 k-points): 1.7 min on 4 vCPUs (AMD EPYC)."]}}